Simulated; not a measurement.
{"formula": "La5Rh3In2", "space_group": "I2_13", "property": "Bader charges", "method": {"name": "r²SCAN, with Bader's analysis of the density", "program": "our DFT code", "known_error": "In our tests on over 100 crystals, our DFT code's and VASP's mean charges of an element differed by 0.01 e in the median, and by about 0.3 e at most, in perchlorates, where our DFT code's match a calculation with all the electrons."}, "notes": ["Sites are numbered by element in the order of the structure's list, and are given only where an element's atoms differ by 0.05 e or more.", "A Bader charge is not an oxidation state: in a salt it's usually smaller, and in an alloy it also counts how the atoms share the space.", "Our own script averages the atoms' charges, and gives any maximum of the density on a bond between two like atoms of a non-metal or metalloid to those atoms.", "Electrons between the atoms, as in an electride, count as an atom's unless the density has a maximum there."], "structure": {"cell": {"a": 10.21}, "sites": [["La", "8a", 0.1023, 0.1023, 0.1023], ["La", "12b", 0.4409, 0, 0.25], ["Rh", "12b", 0.8879, 0, 0.25], ["In", "8a", 0.2957, 0.2957, 0.2957]], "relaxed_in": "r²SCAN", "starting_structure": "a guess, made by putting other elements into another crystal's structure, and relaxing or resizing it with learned potentials"}, "values": {"mean_charges_e": {"La": 1.18, "Rh": -1.61, "In": -0.54}, "charges_of_unlike_sites_e": {"La1": 1.07, "La2": 1.26}, "mean_basin_volumes_Å3": {"La": 25.1, "Rh": 28.2, "In": 28.1}}, "ground_state": {"method": "r²SCAN", "program": "our DFT code", "energy_above_hull_meV_per_atom": 14, "magnetic_order": "none"}, "run_times": {"this_property": ["Our DFT code, r²SCAN single point with Bader charges (20 atoms, 6×6×6 k-mesh): 26 s on 16 vCPUs (AMD EPYC)."]}}